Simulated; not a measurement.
{"reaction": "Ni(dmap)2 + SiH(CH3)3 → NiH(dmap) + Si(CH3)3(OCH(CH2N(CH3)2)(CH3))", "what": "Exchange of ligands in the gas: dmap on Ni changes places with H on the Si of SiH(CH3)3.", "abbreviations": {"dmap": "1-dimethylamino-2-propoxide, C5H12NO"}, "about": "One reaction of two uncharged molecules in the gas. The first is a precursor for atomic layer or chemical vapour deposition, a fragment of one or the product of its earlier exchanges, and the other a co-reactant, etchant, by-product or radical that it may meet. Such reactions run where doses overlap, and are only analogues of those on a surface. The reaction was listed by rule, so the same pair may react faster in another way, and its molecules may never have been made. Each is taken as a monomer, though some, such as BH3 and many of Al's, dimerise. Formulas show which atoms are joined, and no multiple bonds.", "method": {"program": "PySCF 2.15.1, in Gaussian basis sets with density fitting. Elements beyond Kr have scalar-relativistic core potentials, and lighter ones no relativity.", "search": "The learned potential OrbMol-v2 searched each molecule's shapes, conformers and spins. It sought the path from random guesses with the bonds half made, and by drawing the free molecules together, and followed each saddle down on both sides. Isomers of one complex are taken to interconvert freely.", "structures": "The lowest few forms of each molecule and the lowest path's saddles were relaxed in ωB97X-D3(BJ), in def2-TZVP with def2-SVP on C and H. So were that path's intermediates, and the reactants' complex and the deepest one where the potential binds them by over 34 kJ/mol, in one whole spin. That functional also gave the harmonic vibrations (by finite differences), the dipoles, the Mayer bond orders and the Hirshfeld charges, whose free atoms are spherical, spin-restricted Hartree–Fock ones.", "energies": "Single points on those structures in def2-TZVPD, with no counterpoise correction. ωB97M-V is the main method, and each molecule has the spin that is lowest in it. Open shells are unrestricted, and so is a singlet saddle, pair's complex or molecule with a partly filled d shell, where ωB97X-D3(BJ) finds that lower. Those states were tested for stability only in that functional, from which the others start. The d⁰ molecules of Cr, Ru and Os were tested too, unless a doubt says otherwise, but are taken as open shells only where all four functionals prefer that by 8 kJ/mol or more, since exact exchange favours it. Other singlet molecules are restricted and untested. r²SCAN has no exact exchange, and usually puts barriers too low. Spin–orbit coupling is left out, but for the levels of free O, OH and halogen atoms, which are from separate first-order PBE0 runs in our DFT code.", "thermal_terms": "Ideal gases at 1 bar, of rigid rotors with unscaled harmonic vibrations, each in one conformer. The entropy of modes under about 100 cm⁻¹ is damped by Grimme's formula. All the methods share these terms.", "rates": "Transition-state theory from the free reactants over each saddle, with Eckart's tunnelling. That is in series with their meeting, as hard spheres 5 Å across, and with the products' parting, by detailed balance with such a meeting (or for a single product, with its falling apart at kT/h). They're forward rates, in the limit of high pressure, with any complex in a steady state. An error of 10 kJ/mol changes one eightfold at 300 °C. The shared entropies' error can be tenfold too, and isn't in the spread."}, "known_errors": ["Against measurements on small molecules, ωB97M-V missed three of our five marks. Its reaction enthalpies are off by 7 kJ/mol on average (8%) in 27 cases with no transition metal, which passed, and by 20 (24%) in 14 with one, which missed. Its 16 rates of abstraction are off threefold on average, which passed. Its 12 other rates are off twentyfold, and their changes between like cases by 106%, which missed. The worst are its only two of transition metals: Ti(NMe2)4 with NH3 is ten million times too slow, for no known reason, and Fe(CO)4 with H2, which changes spin, 20,000 times too fast. Its 20 activation energies are off by 7 kJ/mol (42%), which missed. In that order CCSD(T), which lacks that Ti case, is off by 6%, 16%, elevenfold, eightfold and 21%. Four more cases have no calculated rate. Nearly all the rates are of silanes and germanes, and none is of Mo, W, Ru, Rh or Ir, nor of an exchange between centres, a silylation, an addition to an oxo or a transfer of O.", "In 47 random cases with a rate, most of them small, a separate search from other random starts gave one over ten times higher in 1 (2%), by 300,000 times, and over ten times lower in 2.", "DFT refines only the potential's lowest saddle for a stage, unless that fails. "], "molecules": {"Ni(dmap)2": {"spin": "singlet", "other_spins_over_it_kJ_mol": {"triplet": {"ωB97M-V": 12.9, "PW6B95-D3(BJ)": 12.9, "PBE0-D3(BJ)": 5.3, "r²SCAN-D4": 21.1}}, "reacting_bonds": ["Ni–O 1.84 Å, order 0.71; summed over that group's 2 donor atoms, 1.19"], "charges_e": ["Ni +0.17"], "dipole_D": 0.41, "symmetry_number": 2}, "SiH(CH3)3": {"spin": "singlet", "reacting_bonds": ["Si–H 1.49 Å, order 0.94"], "charges_e": ["Si +0.36"], "dipole_D": 0.64, "symmetry_number": 3}, "NiH(dmap)": {"spin": "triplet", "other_spins_over_it_kJ_mol": {"singlet, as one determinant that mixes spins (⟨S²⟩ is 0.59 in ωB97M-V), so the pure spin's gap can be twice this": {"ωB97M-V": 30.2, "PW6B95-D3(BJ)": 27.3, "PBE0-D3(BJ)": 32.2, "r²SCAN-D4": 31.1}}, "reacting_bonds": ["Ni–H 1.56 Å, order 0.95"], "charges_e": ["Ni +0.26"], "dipole_D": 4.65, "symmetry_number": 1}, "Si(CH3)3(OCH(CH2N(CH3)2)(CH3))": {"spin": "singlet", "reacting_bonds": ["Si–O 1.66 Å, order 1.11"], "charges_e": ["Si +0.43"], "dipole_D": 1.81, "symmetry_number": 1}}, "reaction_enthalpy_at_298_K_kJ_mol": {"ωB97M-V": 62.8, "PW6B95-D3(BJ)": 67.9, "PBE0-D3(BJ)": 60.3, "r²SCAN-D4": 82.0, "range": "21.7 kJ/mol, 32% of their mean size", "signs": "agree"}, "of_which_zero_point_kJ_mol": -10.3, "reaction_entropy_at_298_K_J_mol_K": 65.0, "ωB97M-V_reaction_free_energy_at_1_bar_kJ_mol": {"100 °C": 38.8, "200 °C": 32.6, "300 °C": 26.4, "400 °C": 20.2}, "paths": [{"whole_spin": "singlet", "tries": 176, "path": "The lowest found. A lower one may exist.", "stages": [{"saddle_between": "the reactants' complex and the products' complex, by descents on the potential, whose saddle is like this one", "imaginary_mode_cm-1": "66i", "enthalpy_over_the_free_reactants_at_298_K_kJ_mol": {"ωB97M-V": 71.2, "PW6B95-D3(BJ)": 69.8, "PBE0-D3(BJ)": 69.8, "r²SCAN-D4": 58.3, "range": "12.9 kJ/mol, 19% of their mean size", "signs": "agree"}, "of_which_zero_point_kJ_mol": 6.4, "entropy_at_298_K_J_mol_K": -192.3, "parting": ["Ni–O 1.87 Å, order 0.55; summed over that group's 2 donor atoms, 0.63", "Si–H 1.69 Å, order 0.43"], "forming": ["Ni–H 1.51 Å, order 0.51", "Si–O 2.16 Å, order 0.34"], "other_bonds_between_the_two": ["Ni–Si 2.36 Å, order 0.44"], "charge_on_the_first_reactants_atoms_e": 0.02, "structure_Å": "Ni 0.00 0.00 0.00; C 2.14 3.40 -0.87; H 1.86 4.45 -1.01; H 2.53 3.00 -1.82; H 2.95 3.35 -0.12; C 0.95 2.57 -0.40; H 0.57 3.01 0.54; O 1.39 1.24 -0.16; C -0.19 2.63 -1.42; H -0.51 3.68 -1.56; H 0.19 2.27 -2.39; N -1.31 1.77 -1.04; C -2.09 2.31 0.07; H -2.66 3.22 -0.22; H -2.80 1.55 0.42; H -1.44 2.57 0.92; C -2.21 1.48 -2.15; H -1.64 1.07 -3.00; H -2.94 0.73 -1.83; H -2.75 2.38 -2.50; C -2.80 -2.81 -0.63; H -3.42 -2.03 -1.11; H -2.83 -3.72 -1.24; H -3.23 -3.03 0.36; C -1.37 -2.30 -0.45; H -0.78 -3.12 0.01; O -1.36 -1.16 0.36; C -0.74 -1.95 -1.80; H -1.42 -1.29 -2.35; H -0.53 -2.84 -2.43; N 0.51 -1.19 -1.55; C 1.58 -2.08 -1.07; H 1.80 -2.86 -1.82; H 1.29 -2.55 -0.12; H 2.48 -1.48 -0.89; C 0.98 -0.50 -2.75; H 0.18 0.12 -3.16; H 1.83 0.14 -2.49; H 1.29 -1.23 -3.52; C 1.63 2.18 2.66; H 2.26 2.85 2.07; H 0.68 2.70 2.89; H 2.14 1.99 3.62; Si 1.36 0.50 1.87; H -0.24 0.65 1.35; C 3.01 -0.32 1.50; H 3.52 0.08 0.62; H 2.93 -1.41 1.42; H 3.65 -0.12 2.39; C 0.70 -0.58 3.28; H 1.47 -0.74 4.06; H 0.40 -1.57 2.89; H -0.19 -0.14 3.75"}], "lowest_complexes_found": [{"what": "the products' complex", "enthalpy_over_the_free_reactants_at_298_K_kJ_mol": {"ωB97M-V": -48.3, "PW6B95-D3(BJ)": -36.8, "PBE0-D3(BJ)": -36.4, "r²SCAN-D4": -37.9, "range": "11.9 kJ/mol, 30% of their mean size", "signs": "agree"}, "entropy_at_298_K_J_mol_K": -175.9, "parting": ["Ni–N 1.97 Å, order 0.42", "Si–H 4.03 Å, order 0.00"], "forming": ["Ni–H 1.49 Å, order 1.00", "Si–O 1.66 Å, order 1.09"], "charge_on_the_first_reactants_atoms_e": 0.0}]}, {"whole_spin": "triplet", "tries": 240, "path": "The lowest found. A lower one may exist.", "stages": [{"imaginary_mode_cm-1": "100i", "enthalpy_over_the_free_reactants_at_298_K_kJ_mol": {"ωB97M-V": 35.9, "PW6B95-D3(BJ)": 38.2, "PBE0-D3(BJ)": 33.9, "r²SCAN-D4": 51.3, "range": "17.4 kJ/mol, 44% of their mean size", "signs": "agree"}, "of_which_zero_point_kJ_mol": 2.6, "entropy_at_298_K_J_mol_K": -173.1, "parting": ["Ni–O 1.99 Å, order 0.43; summed over that group's 2 donor atoms, 0.73", "Si–H 1.56 Å, order 0.64"], "forming": ["Ni–H 1.71 Å, order 0.34", "Si–O 2.16 Å, order 0.34"], "other_bonds_between_the_two": ["Ni–Si 2.84 Å, order 0.21"], "charge_on_the_first_reactants_atoms_e": 0.1, "spin_on_them": 1.92, "structure_Å": "Ni 0.00 0.00 0.00; C 0.09 -0.94 -4.11; H 0.98 -1.06 -4.75; H -0.52 -0.12 -4.53; H -0.50 -1.86 -4.15; C 0.49 -0.65 -2.67; H 1.12 -1.50 -2.33; O -0.61 -0.56 -1.81; C 1.35 0.62 -2.54; H 0.78 1.48 -2.93; H 2.28 0.55 -3.12; N 1.64 0.87 -1.11; C 2.85 0.16 -0.69; H 2.96 0.26 0.39; H 2.75 -0.91 -0.93; H 3.74 0.55 -1.22; C 1.76 2.30 -0.79; H 0.84 2.82 -1.07; H 1.91 2.40 0.29; H 2.61 2.76 -1.33; C 0.60 0.46 3.97; H -0.07 1.33 3.82; H 1.62 0.83 4.13; H 0.27 -0.09 4.87; C 0.57 -0.43 2.72; H 1.25 -1.29 2.91; O 0.98 0.27 1.59; C -0.84 -0.99 2.50; H -1.57 -0.17 2.60; H -1.10 -1.77 3.25; N -0.98 -1.51 1.13; C -0.16 -2.71 0.90; H 0.90 -2.48 1.10; H -0.47 -3.55 1.55; H -0.26 -3.01 -0.15; C -2.37 -1.80 0.80; H -2.79 -2.58 1.47; H -2.97 -0.88 0.92; H -2.44 -2.14 -0.24; C -3.34 -0.49 -2.19; H -3.95 -0.02 -2.98; H -4.05 -0.84 -1.43; H -2.82 -1.36 -2.62; Si -2.22 0.87 -1.55; H -1.40 0.96 -0.22; C -1.66 2.07 -2.88; H -1.14 1.63 -3.74; H -2.57 2.56 -3.26; H -1.03 2.87 -2.47; C -3.54 1.95 -0.68; H -4.39 2.18 -1.34; H -3.11 2.91 -0.34; H -3.95 1.45 0.21"}]}], "rates": {"whole_spin": "triplet", "°C": [100, 200, 300, 400], "log10_rate_constant_cm3_per_molecule_and_s": {"ωB97M-V": [-20.6, -19.4, -18.6, -18.0], "PW6B95-D3(BJ)": [-20.9, -19.6, -18.8, -18.2], "PBE0-D3(BJ)": [-20.3, -19.1, -18.4, -17.8], "r²SCAN-D4": [-22.7, -21.1, -20.0, -19.2], "range": [2.4, 2.0, 1.6, 1.4]}, "ωB97M-V_log10_chance_per_collision": [-11.0, -9.9, -9.1, -8.6], "ωB97M-V_limited_at_300_°C_by": "a saddle", "ωB97M-V_tunnelling_factor_at_the_highest_saddle": [1.0, 1.0, 1.0, 1.0]}, "doubts": ["Some of these results are doubtful; see the notes after them."], "notes_on_the_results": {"doubts": ["The rate is the triplet path's, which the reactants in their lowest spins can reach only by a change of spin. That crossing wasn't calculated, and can make it far slower.", "The singlet path, which the reactants enter with no crossing, gives a log10 rate constant of -22.8 at 300 °C in ωB97M-V, which is what would remain if they never crossed on the way in."]}, "run_times": ["search over shapes, conformers and spins, with the learned potential OrbMol-v2, 2 runs (32 to 39 atoms): 149 to 266 s each on 16 vCPUs (AMD EPYC).", "ωB97X-D3(BJ) relaxations and vibrations, and single points in four functionals, in PySCF (39 atoms): 8,293 s on 32 vCPUs (AMD EPYC).", "search over shapes, conformers and spins, with the learned potential OrbMol-v2, 2 runs (14 to 21 atoms): 17 to 112 s each on 4 vCPUs (AMD EPYC, Intel Xeon).", "ωB97X-D3(BJ) relaxations and vibrations, and single points in four functionals, in PySCF (14 atoms): 213 s on 4 vCPUs (AMD EPYC).", "ωB97X-D3(BJ) relaxations and vibrations, and single points in four functionals, in PySCF (21 atoms): 4,533 s on 8 vCPUs (AMD EPYC).", "ωB97X-D3(BJ) relaxations and vibrations, and single points in four functionals, in PySCF (32 atoms): 2,277 s on 16 vCPUs (AMD EPYC).", "search for a reaction's path, with the learned potential OrbMol-v2, 2 runs (53 atoms): 3,273 to 8,215 s each on 16 vCPUs (AMD EPYC, Intel Xeon).", "ωB97X-D3(BJ) saddle search and vibrations, and single points in four functionals, in PySCF, 2 runs (53 atoms): 21,685 to 38,010 s each on 32 vCPUs (AMD EPYC).", "ωB97X-D3(BJ) relaxation of a complex, its vibrations, and single points in four functionals, in PySCF (53 atoms): 17,768 s on 32 vCPUs (AMD EPYC).", "search for a reaction's path, with the learned potential OrbMol-v2, 2 runs (53 atoms): 4,913 to 5,275 s each on 32 vCPUs (AMD EPYC)."]}